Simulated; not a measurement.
{"property": "local vibrational modes of a defect", "host": "zinc-blende AlAs", "formula": "AlAs", "defect": "Si on a site of Al", "symbol": "Si_Al", "charge": "+1", "space_group_of_the_host": "F-43m", "series": ["Local modes of an atom on a site of Al in zinc-blende AlAs", "Local modes of Si_Al in zinc-blende AlAs, by charge", "Local modes of Si_Al(+1) across hosts"], "method": "Every value is calculated by DFT, and not measured, in the plane-wave PAW program VASP 6.6.1, and is in the meta-GGA r²SCAN unless it's under another method's name. The cell has 64 sites, on the lattice of r²SCAN in our DFT code, with a shifted 2×2×2 k-mesh, a cutoff of 500 eV and the PAW files Al, As_GW and Si. Its charge has a uniform background, and its forces no correction for that. Each run began with a rough one in PBEsol, from neutral atoms, whose mismatch in charge can set off a BRMIX warning there. The form and spin that it starts from were the lowest at this charge in HSE06, in a search of many sites, shapes and spins in our DFT code, on an earlier build, in which this charge is stable for some Fermi levels. That leaves out states whose carrier spreads into the host's bands. Such a search misses a lower form in about 4% of cases. r²SCAN relaxed that start, and moved the light atom (Si#1) by ±0.02 Å along three axes. The other force constants began as the perfect supercell's in r²SCAN, with guessed springs for new bonds. Those that a local mode needs were then calculated, by further moves along it, until at least 95% of it lay along calculated moves. That analysis is by our own code. To compare methods, r²SCAN, the screened hybrid HSE06 and the GGAs PBEsol and RPBE were each set to relax the defect in a cell of 64 sites with one k-point, and to move one light atom there along its stiffest axis. All keep that one lattice. Each method's own would change its values. There is no dispersion term, spin–orbit coupling, temperature or zero-point expansion of the lattice.", "lab_check": "For modes of heavier atoms, r²SCAN passed a check against 45 measured lines in semiconductors, with none in an oxide. It found no mode for one. Its harmonic values of the rest were 2.0% off on average and 9% at worst, and its changes between defects in one host were 8% off, with the right sign in 269 of the 270 that were over 3%. HSE06 was about 2% off, and PBEsol and RPBE 3 to 4% too low. Over both H and heavier atoms, 45 isotope shifts were 4.6% off. Most of the measured lines were read in abstracts, reviews and tables, and no mode in a gap of the host's bands was among them.", "known_error": "No larger cell was tried in this host. In silicon, a cell of this size with this k-mesh mostly gave wavenumbers up to 3% lower than one of 216 sites, and another structure for H beside Pt or Ag. Harder PAW files at 950 eV changed 115 defects' modes by 0.5% on average and 7% at most. Moving every atom changed three defects' by at most 0.2%. A mode near a band's edge can count as local in one cell and not in another, and one can be missed if it's weakly localised, above all in a gap, or if it lies mostly on a displaced neighbour. Under 1,000 cm⁻¹ HSE06's values, which come from its forces, are now and then rough. ", "definitions": "A local mode here lies outside the perfect crystal's phonon bands (over 1% above their top, or in a gap and 2.5% clear of them), and has at least 30% of its kinetic energy on the light atoms and their neighbours. The defect's other atoms may have modes of their own, which are given apart, and only where they were calculated and lie over 2% above the bands. The point group is that of the atoms within about 3 Å of the defect, to 0.05 Å. Modes that it makes degenerate are given as one, at their mean, since the cell's shape and its k-points can split them, and can lower the point group too. Wavenumbers are harmonic unless they're called anharmonic, and are for each element's commonest isotope. Whether a mode shows in infrared absorption or Raman scattering isn't calculated. A light atom's force constants and own wavenumbers are with every other atom held, along its three principal axes, and aren't lines of a spectrum. Its quartiles are those of the wavenumbers among which its kinetic energy along that axis is shared once all atoms move. Inside the host's bands these are rough, since they rest mostly on the perfect crystal's force constants, and are no sharp lines. A small v is a vacancy.", "structure_in_r²SCAN": {"shape": "One Si lies on a 4-fold site of Al, with 4 As at 2.40 Å.", "point_group": "Td", "atoms_Å": {"Si#1": "0.000 0.000 0.000", "As#2": "-1.384 -1.384 1.384", "As#3": "1.384 1.385 1.383", "As#4": "-1.384 1.384 -1.385", "As#5": "1.385 -1.383 -1.385"}, "largest_force_left_eV/Å": 0.007}, "electrons_in_r²SCAN": {"net_spin_μB": 0, "least_gap_within_one_spin_at_the_k_point_eV": 2.25, "energies_of_other_net_spins_above_it_unrelaxed_with_64_sites_and_one_k_point_eV": {"2 μB": 2.19}}, "top_of_the_host's_phonon_bands_in_r²SCAN": "404 cm⁻¹, from the force constants of a perfect cell of 216 sites. Those lack the long-range field of the longest longitudinal optical waves, which may lie higher, or in a gap. Without that field a gap among the optical bands can also close, and a mode in it then isn't listed.", "local_modes": "In r²SCAN none was found about Si#1, whose motion is shared among the host's own modes, or only weakly localised.", "light_atoms_in_r²SCAN": [{"atom": "Si#1", "neighbours_Å": {"As#3": 2.397, "As#2": 2.397, "As#5": 2.397, "As#4": 2.397}, "principal_axes": [{"axis": "-0.72 -0.69 0.09", "force_constant_eV/Å²": 12.2, "own_wavenumber_cm⁻¹": 344, "quartiles_cm⁻¹": [340, 370, 370]}, {"axis": "-0.09 0.21 0.97", "force_constant_eV/Å²": 12.2, "own_wavenumber_cm⁻¹": 344, "quartiles_cm⁻¹": [340, 370, 370]}, {"axis": "-0.69 0.69 -0.22", "force_constant_eV/Å²": 12.2, "own_wavenumber_cm⁻¹": 344, "quartiles_cm⁻¹": [340, 370, 370]}]}], "own_wavenumber_of_Si#1_along_its_stiffest_axis": {"by_method_with_64_sites_and_one_k_point_cm⁻¹": {"r²SCAN": 346, "HSE06": 354, "PBEsol": 340, "RPBE": 343}, "methods'_range_as_%_of_their_mean": 4.2}, "bonds_by_method_with_64_sites_and_one_k_point_Å": {"mean from Si#1 to As#3, As#2, As#5 and As#4": {"r²SCAN": 2.397, "HSE06": 2.394, "PBEsol": 2.397, "RPBE": 2.401}}, "host_crystal": {"primitive_cell_Å": ["2.8394 -2.8394 0.0000", "-2.8394 0.0000 -2.8393", "2.8394 2.8394 0.0000"], "supercell_matrices": {"64 sites": [[-2, -4, -2], [-2, 0, 2], [-2, 0, -2]]}}, "run_times": ["r²SCAN relaxation, force constants and local modes, in VASP, in the small cell, on a 2×2×2 k-mesh (64 atoms): 600 s on 32 vCPUs (AMD EPYC).", "r²SCAN relaxation and displacements, in VASP, in the small cell (64 atoms): 317 s on 16 vCPUs (Intel Xeon).", "HSE06 relaxation and displacements, in VASP, in the small cell (64 atoms): 287 s on 32 vCPUs (AMD EPYC).", "PBEsol relaxation and displacements, in VASP, in the small cell (64 atoms): 61 s on 16 vCPUs (AMD EPYC).", "RPBE relaxation and displacements, in VASP, in the small cell (64 atoms): 101 s on 16 vCPUs (AMD EPYC).", "r²SCAN single point at another spin, in VASP, in the small cell (64 atoms): 79 s on 16 vCPUs (Intel Xeon)."]}